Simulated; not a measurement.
{"series": "On chlorides, heavier halides and chlorinated surfaces, a metal atom takes 2 CO", "what_changes": "the surface", "about": "These values are gathered from the members' own records, and the series may have further members that aren't given here. A pair of members is compared in the methods that have both. The methods disagree on it if two put it in opposite orders, each by more than any stated margin, and it's otherwise too close to tell if one is within that margin. Signs are counted likewise. A percentage is null where the mean size is within the margin. Agreement between methods doesn't show that they're right.", "quantities": [{"quantity": "the energy to take up the last ligand, in eV"}, {"quantity": "the energy for the atom to leave with its ligands, in eV"}, {"quantity": "the energy of the whole removal from this site, in eV"}, {"quantity": "the energy of the whole removal from the bulk crystal, in eV", "methods_and_checks": ["A model of a step in thermal atomic layer etching. Materials and reagents are varied systematically, so this pair needn't be a known or workable etch. Each value is the energy of its equation's right side less the left, so a large positive one is a very unfavourable step. What isn't in square brackets is a gas. Each gas is the one written molecule, though some would condense or form dimers, as those of Al and Ga do strongly. Plane-wave PAW DFT, with no zero-point terms. Learned potentials proposed the structures, r²SCAN+rVV10 converged them, and any other method is a single point on those. RPBE has no dispersion term, so can put a state that dispersion binds, as it does a large adsorbed molecule, far too high. This sort of step hasn't been checked against measurements on surfaces. With two or more ligands on the atom, one search alone can miss a far lower form. "], "members": [{"member": "AgCl(100)", "note": "One of its states wasn't found as a sound minimum, though it may have one."}, {"member": "CoCl₂(10-14)", "note": "[Co's share of the crystal] + 2 CO → CoCl₂(CO)₂. In r²SCAN+rVV10 another spin of CoCl₂(CO)₂ lies within 0.3 eV, which the other methods didn't calculate and may prefer. The Co ion's spin changes, on which methods differ much. It doesn't depend on the face.", "r²SCAN+rVV10": 0.34, "HSE06-D3(BJ)": 1.16, "rev-vdW-DF2": -0.44, "RPBE": -0.9, "ωB97M-V": 1.57}, {"member": "CoCl₂(10-14) with one added CoCl₂ unit", "note": "[Co's share of the crystal] + 2 CO → CoCl₂(CO)₂. In r²SCAN+rVV10 another spin of CoCl₂(CO)₂ lies within 0.3 eV, which the other methods didn't calculate and may prefer. The Co ion's spin changes, on which methods differ much. It doesn't depend on the face.", "r²SCAN+rVV10": 0.34, "HSE06-D3(BJ)": 1.16, "rev-vdW-DF2": -0.44, "RPBE": -0.9, "ωB97M-V": 1.57}, {"member": "CuBr(110)", "note": "[Cu's share of the crystal] + 2 CO → CuBr(CO)₂. It doesn't depend on the face. Its own record lists a doubt.", "r²SCAN+rVV10": -0.24, "HSE06-D3(BJ)": 0.47, "rev-vdW-DF2": -0.31, "RPBE": -0.79, "ωB97M-V": 0.57}, {"member": "CuCl(110)", "note": "[Cu's share of the crystal] + 2 CO → CuCl(CO)₂. It doesn't depend on the face. Its own record lists a doubt.", "r²SCAN+rVV10": -0.23, "HSE06-D3(BJ)": 0.4, "rev-vdW-DF2": -0.31, "RPBE": -0.82, "ωB97M-V": 0.53}, {"member": "CuCl₂(001)", "note": "[Cu's share of the crystal] + 2 CO → CuCl₂(CO)₂. It doesn't depend on the face. Its own record lists a doubt.", "r²SCAN+rVV10": 0.74, "HSE06-D3(BJ)": 1.14, "rev-vdW-DF2": 0.55, "RPBE": -0.07}, {"member": "CuI(110)", "note": "[Cu's share of the crystal] + 2 CO → CuI(CO)₂. It doesn't depend on the face. Its own record lists a doubt.", "r²SCAN+rVV10": -0.11, "HSE06-D3(BJ)": 0.7, "rev-vdW-DF2": -0.15, "RPBE": -0.65, "ωB97M-V": 0.73}, {"member": "FeCl₂(10-14)", "note": "[Fe's share of the crystal] + 2 CO → FeCl₂(CO)₂. It doesn't depend on the face. Its own record lists a doubt.", "r²SCAN+rVV10": 0.32, "HSE06-D3(BJ)": 1.02, "rev-vdW-DF2": 0.02, "RPBE": -0.66}, {"member": "LaCl₃(10-10)", "note": "[La's share of the crystal] + 2 CO → LaCl₃(CO)₂. It doesn't depend on the face.", "r²SCAN+rVV10": 2.55, "HSE06-D3(BJ)": 2.74, "rev-vdW-DF2": 2.29, "RPBE": 0.92, "ωB97M-V": 2.9}, {"member": "MgCl₂(10-14)", "note": "[Mg's share of the crystal] + 2 CO → MgCl₂(CO)₂. It doesn't depend on the face.", "r²SCAN+rVV10": 1.77, "HSE06-D3(BJ)": 1.91, "rev-vdW-DF2": 1.6, "RPBE": 0.94, "ωB97M-V": 1.93}, {"member": "MnCl₂(10-14)", "note": "[Mn's share of the crystal] + 2 CO → MnCl₂(CO)₂. In r²SCAN+rVV10 another spin of MnCl₂(CO)₂ lies within 0.3 eV, which the other methods didn't calculate and may prefer. It doesn't depend on the face.", "r²SCAN+rVV10": 1.39, "HSE06-D3(BJ)": 1.74, "rev-vdW-DF2": 1.01, "RPBE": 0.35, "ωB97M-V": 1.9}, {"member": "NiCl₂(10-14)", "note": "[Ni's share of the crystal] + 2 CO → NiCl₂(CO)₂. The Ni ion's spin changes, on which methods differ much. It doesn't depend on the face.", "r²SCAN+rVV10": 0.58, "HSE06-D3(BJ)": 1.12, "rev-vdW-DF2": -0.27, "RPBE": -0.77, "ωB97M-V": 1.51}, {"member": "NiCl₂(10-14) with one added NiCl₂ unit", "note": "[Ni's share of the crystal] + 2 CO → NiCl₂(CO)₂. The Ni ion's spin changes, on which methods differ much. It doesn't depend on the face.", "r²SCAN+rVV10": 0.58, "HSE06-D3(BJ)": 1.12, "rev-vdW-DF2": -0.27, "RPBE": -0.77, "ωB97M-V": 1.51}, {"member": "α-PdCl₂(110)", "note": "[Pd's share of the crystal] + 2 CO → PdCl₂(CO)₂. It doesn't depend on the face.", "r²SCAN+rVV10": -0.37, "HSE06-D3(BJ)": 0.03, "rev-vdW-DF2": -0.51, "RPBE": -1.16}, {"member": "δ-ZnCl₂(100)", "note": "[Zn's share of the crystal] + 2 CO → ZnCl₂(CO)₂. It doesn't depend on the face.", "r²SCAN+rVV10": 1.08, "HSE06-D3(BJ)": 1.23, "rev-vdW-DF2": 0.98, "ωB97M-V": 1.29}]}]}